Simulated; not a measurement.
{"formula": "Gd10Si8O3", "space_group": "P6/mmm", "property": "orbital make-up of the electronic states", "method": {"name": "r²SCAN, with Löwdin's projections of the states", "program": "our DFT code", "known_error": "In our tests on 61 crystals, our DFT code and VASP agreed within 0.05 eV on a centre and 1 point on a share nine times in ten, but another choice of orbitals often changes a share by 10 to 60% of itself, and typically moves a centre by 0.1 eV, or by 0.3 for an early metal's d and 0.7 for a metal's p."}, "notes": ["Our DFT code projects the states on free atoms' orbitals, made orthogonal by Löwdin's method, and our own script averages over energy, so counts and shares are approximate.", "A shell's centre is the mean energy of the middle 80% of its filled states, over all its element's atoms, and its marks are the means around their 10% and 90% points. Its count includes its share of the bonds, so a formally empty shell has one too.", "What a shell has below the lowest energy that is counted, as in the 2s bands of N, O and F, is left out, so its count can be short.", "r²SCAN puts Gd's filled 4f states about 3 eV too high, and its empty ones too low.", "Energies are from the Fermi level, and states are counted down to −12 eV. A shell may have gaps between its marks, so its centre is a mean and needn't be a level. Weight in a distant band can pull a mark far out, and the centre too.", "Densities of states are of both spins, and are converged to about 5%, except beside narrow peaks and in dips. Those at the Fermi level are averaged over about 0.1 eV, so beside a steep edge they take in its tail.", "The rest of the states lies in shells that aren't named, such as most elements' outer s, or in no orbital, as between the atoms. Most metals' empty p shells aren't projected on, so their neighbours' counts and shares take in part of that weight.", "The d shell of Gd is wide enough to take in part of the neighbours' states, so its weight in the filled states and at the Fermi level can be too high.", "These states are calculated without spin–orbit coupling, which would split Gd 4f.", "The remaining notes are on the crystal's structure and ground state.", "r²SCAN can choose the wrong magnetic order in a metal."], "caution": "The crystal's structure or ground state is in some doubt; see the notes after the results.", "structure": {"cell": {"a": 10.525, "c": 4.429}, "sites": [["Gd", "1a", 0, 0, 0], ["Gd", "3g", 0.5, 0, 0.5], ["Gd", "6l", 0.2119, 0.4238, 0], ["Si", "2d", "1/3", "2/3", 0.5], ["Si", "6k", 0.2233, 0, 0.5], ["O", "3f", 0.5, 0, 0]], "relaxed_in": "r²SCAN", "starting_structure": "a guess, made by putting other elements into another crystal's structure, and relaxing or resizing it with learned potentials"}, "values": {"filled_shells": {"Gd 5d": {"electrons_per_atom": 2.0, "centre_eV": -2.86, "lower_mark_eV": -7.0, "upper_mark_eV": -0.4}, "Gd 4f": {"electrons_per_atom": 7.1, "centre_eV": -5.48, "lower_mark_eV": -5.8, "upper_mark_eV": -4.7}, "Si 3p": {"electrons_per_atom": 3.0, "centre_eV": -2.85, "lower_mark_eV": -6.4, "upper_mark_eV": -1.2}, "O 2p": {"electrons_per_atom": 4.8, "centre_eV": -5.23, "lower_mark_eV": -6.1, "upper_mark_eV": -3.6}}, "states_at_the_fermi_level_per_eV_per_atom": 0.28, "mean_states_per_eV_per_atom_in_ranges_from_the_fermi_level": {"−1.5 to 0 eV": 0.32, "−0.3 to 0 eV": 0.31, "0 to 0.3 eV": 0.24, "0 to 1.5 eV": 1.49}, "shares_at_the_fermi_level_percent": {"Gd 5d": 66, "Si 3p": 20, "Gd 4f": 5, "O 2p": 1, "the rest": 8}, "states_at_the_fermi_level_per_eV_per_atom_of_its_element": {"Gd 5d": 0.38, "Gd 4f": 0.03, "Si 3p": 0.14, "O 2p": 0.021}}, "ground_state": {"method": "r²SCAN", "program": "our DFT code", "energy_above_hull_meV_per_atom": 86, "magnetic_order": "ferrimagnetic", "kind_of_order_is_decided_in_this_method": false}, "notes_on_the_results": {"notes": ["Within 1.5 eV of the Fermi level the density of states, per eV and atom and averaged over about 0.1 eV, is highest (6.48) at +1.45 eV. Within 1.5 eV of the Fermi level it is lowest (0.17) at −0.90 eV.", "The remaining notes are on the crystal's structure and ground state.", "The magnetic order is undecided, since the lowest states are too close to rank with confidence."]}, "run_times": {"this_property": ["Our DFT code, r²SCAN single point with density of states (21 atoms, 128 k-points, 960-point k-mesh for the density of states, spin-polarised): 2.3 min on 16 vCPUs (AMD EPYC)."]}}